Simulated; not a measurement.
{"title": "Ordered monolayers of R–SH (R = butyl) on bare tetragonal W₂N(001), of the β-Mo₂N type", "method": "Plane-wave PAW DFT in VASP 6.6.1, at 0 K with no vibrations. rev-vdW-DF2 relaxed the structures, and r²SCAN+rVV10, optB88-vdW and BEEF-vdW are single points on those. The three vdW-DFs use VASP's recommended PAW datasets at 500 eV, and r²SCAN+rVV10 harder ones at 600 eV. The single points have real-space projectors, a dipole correction and on a metal a finer mesh of k-points than the relaxations. Smearing is Gaussian, of 0.15 eV on a metal and otherwise 0.03, and energies are extrapolated to none. At each density, rigid molecules with extended chains were packed from random starts, the learned potential PET-MAD-S with D3 relaxed and varied the best of those, and DFT relaxed the lowest few. The free molecule is the lowest of up to four conformers, with its chain extended. Where a layer seemed to lie too high it had a further start, which was built from a like layer with another tail or on a like face, or came from a longer search on the potential.", "known_errors": "This kind of calculation missed our marks against measured monolayers, each of which was compared at its measured density, or else at the one with the lowest energy per molecule. For 33 layers the change of work function was off by 0.5 to 0.6 eV (69 to 87%, by the functional), mostly too negative, which is about as poor as guessing one value. Only 8 of those were measured from a clean face, and there rev-vdW-DF2 was off by 0.4 eV (56%). The tilts of 22 were off by 23° (109%), mostly too large. The thicknesses of 13 were off by 18%, and the densities of 18 by 19%, both mostly too small. The energies are unchecked. A second, harder search of 55 random layers found a packing over 0.1 eV lower for 3 of them, by up to 0.3 eV (16%). It moved their changes of work function, which depend strongly on the packing, by about 0.14 eV (12%) on average, and by up to 1.6 eV. Finer k-points moved 16 layers' energies by at most 0.02 eV (0.3% on average). The layer is a perfect crystal with at most three molecules in its cell, on a flat face. So small a cell can space the heads unevenly, which overstates a layer's crowding. A real layer has disordered chains, domains and pinholes, and may rebuild the face, as thiolates do on Cu, Ag and Au by binding adatoms. The search started from the stated form of the head, with acidic protons free to move, so another form may be lower. No barrier to forming the layer, or to its falling apart, was calculated. The energies leave out the entropy that a gas loses on binding, and any solvent, so they don't by themselves say which density forms. ", "face": {"name": "bare tetragonal W₂N(001), of the β-Mo₂N type", "made": "The slab was cut from the bulk crystal, with 4 atomic layers. The lowest 2 are held at the bulk's places. The best arrangements from annealing with the learned potential PET-MAD-S were at most 0.01 eV lower in DFT. It keeps the lattice constants of r²SCAN+rVV10, and was relaxed again in each layer's own cell.", "caveat": "This ordered crystal is a model of the cubic phase, whose N atoms are disordered.", "known_error": "The values are for the face as it was prepared, unless a doubt says otherwise. "}, "molecule": {"formula": "C₄H₁₀S", "smiles": "SCCCC", "R": "butyl"}, "equation": "R–SH → RS* + ½ H₂", "notation": "* marks what is on the face, and a negative energy is downhill from the clean face and the gas. A tilt is from the face's normal, and the thickness runs from the clean face's highest atom to each molecule's highest, both other than H, and is averaged over the cell's molecules. The change of work function is that of the vacuum level over the face, against that under the slab.", "layers": [{"molecules_per_nm²": 5.46, "area_per_molecule_Å²": 18.3, "molecules_in_the_cell": 1, "k_points": "10×10", "energy_per_area_in_rev-vdW-DF2_eV_per_nm²": -13.8, "work_function_of_the_clean_slab_eV": {"rev-vdW-DF2": 4.23, "r²SCAN+rVV10": 3.92, "optB88-vdW": 4.23, "BEEF-vdW": 4.18}, "tilt_of_each_tail_degrees": [26], "thickness_Å": 6.5, "gauche_bonds_within_the_cell's_tails": 0, "each_molecule's_bonds_to_the_face_Å": ["S–W 2.53, S–W 2.54"], "packings_relaxed_with_the_potential": 49, "DFT's_other_packings_above_it_eV_per_molecule": [0.01]}, {"molecules_per_nm²": 3.64, "area_per_molecule_Å²": 27.5, "molecules_in_the_cell": 2, "k_points": "5×7", "energy_per_area_in_rev-vdW-DF2_eV_per_nm²": -9.2, "work_function_of_the_clean_slab_eV": {"rev-vdW-DF2": 4.23, "r²SCAN+rVV10": 3.92, "optB88-vdW": 4.23, "BEEF-vdW": 4.18}, "tilt_of_each_tail_degrees": [64, 40], "thickness_Å": 5.2, "gauche_bonds_within_the_cell's_tails": 0, "each_molecule's_bonds_to_the_face_Å": ["S–W 2.50, S–W 2.58", "S–W 2.53, S–W 2.54"], "packings_relaxed_with_the_potential": 61, "DFT's_other_packings_above_it_eV_per_molecule": [0.02, 0.02, 0.1]}], "between_the_densities": {"molecules_per_nm²_with_the_lowest_energy_per_molecule": {"rev-vdW-DF2": 3.64, "r²SCAN+rVV10": 3.64, "optB88-vdW": 5.46, "BEEF-vdW": 3.64}, "one_density_is_within_0.05_eV_of_the_lowest_in_every_method": true, "note": "An added molecule's energy is a small difference between two layers, which magnifies their errors several times."}, "structure_of_one_layer": {"molecules_per_nm²": 5.46, "cell_Å": [[3.026, -3.026, 0.0], [3.026, 3.026, 0.0], [0.0, 0.0, 30.0]], "atoms_Å": ["W 3.03 -0.00 1.00 held", "N 1.51 -1.51 1.14 held", "W 0.00 0.00 1.29 held", "W 1.51 1.51 2.96 held", "N 3.03 0.00 3.10 held", "W 1.51 -1.51 3.25 held", "W 3.00 -3.03 5.15", "N 4.54 -1.53 5.07", "W 3.03 -0.05 5.35", "W 1.55 -1.45 7.05", "N -0.10 -0.01 7.30", "W 4.62 -1.68 7.16", "S 2.15 -0.13 9.14", "C 0.78 -0.22 10.37", "C 1.00 0.75 11.53", "C 0.02 0.51 12.68", "C 0.22 1.47 13.86", "H 0.78 -1.26 10.73", "H -0.18 -0.03 9.86", "H 2.04 0.65 11.90", "H 0.90 1.79 11.15", "H -1.01 0.59 12.30", "H 0.14 -0.53 13.03", "H 1.23 1.38 14.28", "H -0.50 1.26 14.67", "H 0.08 2.52 13.55"]}, "run_times": ["rev-vdW-DF2 relaxation of a molecule in VASP, with the learned potential PET-MAD-S choosing the steps, 2 runs (15 atoms): 190 to 277 s each on 32 vCPUs (AMD EPYC).", "single points of a molecule in VASP, in rev-vdW-DF2, optB88-vdW, BEEF-vdW (15 atoms): 207 s on 32 vCPUs (Intel Xeon).", "single points of a molecule in VASP, in r²SCAN+rVV10 (15 atoms): 176 s on 32 vCPUs (Intel Xeon).", "rev-vdW-DF2 relaxation of a molecule in VASP, with the learned potential PET-MAD-S choosing the steps (2 atoms): 160 s on 8 vCPUs (AMD EPYC).", "single points of a molecule in VASP, in rev-vdW-DF2, optB88-vdW, BEEF-vdW (2 atoms): 206 s on 8 vCPUs (AMD EPYC).", "single points of a molecule in VASP, in r²SCAN+rVV10 (2 atoms): 183 s on 8 vCPUs (AMD EPYC).", "search over packings with the learned potential PET-MAD-S and D3 (26 atoms): 100 s on 16 vCPUs (Intel Xeon).", "rev-vdW-DF2 relaxation in VASP, with the learned potential PET-MAD-S choosing the steps, 6 runs (12 to 36 atoms): 573 to 2,966 s each on 16 vCPUs (AMD EPYC, Intel Xeon).", "single points in VASP, in rev-vdW-DF2, optB88-vdW, BEEF-vdW, 3 runs (12 to 36 atoms): 626 to 3,067 s each on 16 vCPUs (AMD EPYC, Intel Xeon).", "single points in VASP, in r²SCAN+rVV10, 4 runs (12 to 64 atoms): 871 to 5,246 s each on 32 vCPUs (AMD EPYC, Intel Xeon).", "single points in VASP, in rev-vdW-DF2, with spin (26 atoms): 412 s on 16 vCPUs (Intel Xeon).", "search over packings with the learned potential PET-MAD-S and D3 (64 atoms): 313 s on 32 vCPUs (AMD EPYC).", "rev-vdW-DF2 relaxation in VASP, with the learned potential PET-MAD-S choosing the steps, 5 runs (64 atoms): 1,160 to 4,083 s each on 32 vCPUs (AMD EPYC, Intel Xeon).", "single points in VASP, in rev-vdW-DF2, optB88-vdW, BEEF-vdW (64 atoms): 1,976 s on 32 vCPUs (Intel Xeon).", "single points in VASP, in rev-vdW-DF2, with spin (64 atoms): 673 s on 32 vCPUs (Intel Xeon)."]}